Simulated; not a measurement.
{"series": "Thermal ALD from Ru(dmbd)(CO)3 and Al(CH3CH(CH2)CH3)3", "what_changes": "the film or its face", "about": "These values are gathered from the members' own records, and the series may have further members that aren't given here. A pair of members is compared in the methods that have both. The methods disagree on it if two put it in opposite orders, each by more than any stated margin, and it's otherwise too close to tell if one is within that margin. Signs are counted likewise. A percentage is null where the mean size is within the margin. Agreement between methods doesn't show that they're right.", "quantities": [{"quantity": "the lowest temperature at which one dose of the precursor by itself leaves a C atom a nm² in broken ligands, in K", "methods_and_checks": ["Our own mean-field simulations of thermal ALD on one face of the film, every 25 °C from 50 to 650 °C, with rate constants from plane-wave DFT: rev-vdW-DF2's structures and vibrations, and each functional's single points. Doses are 10 Pa of the precursor for 2 s and 100 Pa of each co-reactant for 10 s. optB88-vdW is close kin to rev-vdW-DF2, and RPBE has no dispersion, which can give a molecule a false barrier to landing. The model has only the film's own surface and buries free carbon only where a quantity says so, so it can miss the decomposition that ends a real window. It assumes that by-products never return, so that an uphill cycle can run, that a dose of Si or B limits itself, and that just one layer of a compound film can react in a cycle, and mixes freely. It also assumes that H and a co-reactant's own species don't crowd the precursor's, though in DFT's layers they do. Many windows rest on that, so a note gives rev-vdW-DF2's value with shared crowding where it differs. Each cycle has its own list of steps, whose choice can change a carbon-bearing precursor's growth hundreds of times, and decide whether there is any. A full layer can jam, since a step's products need their whole size in it, which can give a false lack of growth. Growth can be very sensitive to those sizes: making one residue 7% smaller cut one cycle's a hundredfold, and giving fragments that differ only in H their own sizes, in place of one, moved some onsets by over 200 K, in several functionals alike. Growth counts as the film's where it's near its composition, the precursor doesn't go on depositing with its residues, and no one foreign solid stays favoured, with over one atom a nm² of its foreign elements on the face, through all the doses (in unlimited growth, the precursor's) of the last cycle, or of most of the last ones where they swing. One usually is after some dose, so a real film may be impure. Growth doesn't count as self-limited where a longer dose of the precursor, or of a co-reactant with Al or Zn, was found to raise the deposit steeply, to several layers. All four functionals put every checked deposition from a halide, a carbonyl or RuO4 too far uphill, by about half of its enthalpy's mean size, so a lack of growth, or etching, may be false even where they agree. This model missed our pass mark against published processes (70% of each outcome right, and temperatures within 50 K, better than guessing their median and 75% in order). So did an earlier version, whose cases guided its changes. It ran at its own doses, on flat faces, and is fitted to no case, but wasn't built blind to any. Growth counted, self-limited or not, at any temperature that the paper tried, unless one foreign solid stayed favoured. The figures are rev-vdW-DF2's. Its new cases are too few for a pass. Of 6 processes that grew the metal, it grew it in 3, but all of those are just old cases with one more dose. In 6 that grew an oxide or a nitride, it grew no metal, but nothing else either. For 7 precursors, its temperatures of decomposition were a mean 219 K from the published ones (42% of the absolute temperature; +162 K with its sign), or 120 K (23%; +40 K) if their carbon can become graphite, against 85 K for guessing their median. Many of the published ones are only upper bounds, and one is disputed. On the old cases, which are no test of the changes, it grew the metal in 19 of the 24 that did (RPBE in 4, and rev-vdW-DF2 in 2 if every adsorbate crowds every other), and wrongly in 3 of the 11 that didn't. It was off by 78 K (16%; +58 K) in 18 lowest reported temperatures of growth, against 47 K for guessing, and by 267 K (50%; +255 K) in 8 of decomposition, or 126 K (24%; +37 K) with graphite, against 86 K. Temperatures outside 50 to 650 °C count as those ends, and without graphite 9 of the 15 precursors didn't decompose below 650 °C. Most of the processes that grew the metal burn the ligands of Ru, Rh or Ir, and none confirms the model's growth from a chloride, or of a silicide or an aluminide. The model also missed our pass mark on published processes for Co, Cu, Ni, Pt, W and four nitrides, with no silicide or aluminide among them. They were listed beforehand, but the model was then changed after runs on closely related cycles, and a few weren't calculated. In rev-vdW-DF2 it grew the metal in 13 of 15 that did (7 if every adsorbate crowds every other, and 4 in RPBE), though two of those were only a Cu precursor's own decomposition. The count stayed at 13 until more of nitrogen's steps were added, which made it 14, but that came after these results had been seen, so the gain is no test. It grew the metal in just 2 of 12 more that had been set aside as poorer tests. It grew a conducting nitride in 2 of 10 that did, and only from 450 °C. Of 28 that gave an oxide, another nitride or nothing, it wrongly grew the conductor in 11 (4 with that crowding), and nothing in 14. With O₂ or O₃ as the only co-reactant, all 12 processes of Co, Cu, Ni and W really gave oxides, but it gave the metal in 7. It was off by a mean 122 K (23% of the absolute temperature; +89 K with its sign) in 11 lowest reported temperatures of growth, most of all on the nitrides, against 79 K for guessing their median. In 11 temperatures of decomposition, many only bounds and none on Cu or Ni, it was off by 264 K (51%; +264 K), or 135 K (26%; +84 K) with graphite, against 66 K. Those figures count as 650 °C the 2 that didn't grow below that, and the 7 that didn't decompose (1 with graphite)."], "members": [{"member": "RuAl(100)", "note": "None up to 923 K in RPBE. Any metal from the precursor by itself grows at this compound face's rates, though it would soon cover the face, so such growth may be false. The precursor's carbon has no sink in the model's main runs, so any that stays shuts the face, and limits the growth by assumption. A lack of deposition by the precursor alone, or a window's upper end, is therefore no sign that it's stable. In the other limit, if its carbon can also become graphite with no barrier, which may be too easy, the precursor alone first goes on depositing at 425 °C in rev-vdW-DF2. Only bare C atoms and chains become graphite, so any other fragments can jam the face, and delay that by over 100 K."}, {"member": "RuAl(110)", "note": "The precursor's carbon has no sink in the model's main runs, so any that stays shuts the face, and limits the growth by assumption. A lack of deposition by the precursor alone, or a window's upper end, is therefore no sign that it's stable. In the other limit, if its carbon can also become graphite with no barrier, which may be too easy, the precursor alone first goes on depositing at 175 °C in rev-vdW-DF2. Only bare C atoms and chains become graphite, so any other fragments can jam the face, and delay that by over 100 K.", "rev-vdW-DF2": 423.0, "r²SCAN+rVV10": 423.0, "optB88-vdW": 448.0, "RPBE": 398.0}]}, {"quantity": "the lowest temperature at which the precursor by itself goes on depositing if its carbon can also become graphite with no barrier, in K", "methods_and_checks": ["Our own mean-field simulations of thermal ALD on one face of the film, every 25 °C from 50 to 650 °C, with rate constants from plane-wave DFT: rev-vdW-DF2's structures and vibrations, and each functional's single points. Doses are 10 Pa of the precursor for 2 s and 100 Pa of each co-reactant for 10 s. optB88-vdW is close kin to rev-vdW-DF2, and RPBE has no dispersion, which can give a molecule a false barrier to landing. The model has only the film's own surface and buries free carbon only where a quantity says so, so it can miss the decomposition that ends a real window. It assumes that by-products never return, so that an uphill cycle can run, that a dose of Si or B limits itself, and that just one layer of a compound film can react in a cycle, and mixes freely. It also assumes that H and a co-reactant's own species don't crowd the precursor's, though in DFT's layers they do. Many windows rest on that, so a note gives rev-vdW-DF2's value with shared crowding where it differs. Each cycle has its own list of steps, whose choice can change a carbon-bearing precursor's growth hundreds of times, and decide whether there is any. A full layer can jam, since a step's products need their whole size in it, which can give a false lack of growth. Growth can be very sensitive to those sizes: making one residue 7% smaller cut one cycle's a hundredfold, and giving fragments that differ only in H their own sizes, in place of one, moved some onsets by over 200 K, in several functionals alike. Growth counts as the film's where it's near its composition, the precursor doesn't go on depositing with its residues, and no one foreign solid stays favoured, with over one atom a nm² of its foreign elements on the face, through all the doses (in unlimited growth, the precursor's) of the last cycle, or of most of the last ones where they swing. One usually is after some dose, so a real film may be impure. Growth doesn't count as self-limited where a longer dose of the precursor, or of a co-reactant with Al or Zn, was found to raise the deposit steeply, to several layers. All four functionals put every checked deposition from a halide, a carbonyl or RuO4 too far uphill, by about half of its enthalpy's mean size, so a lack of growth, or etching, may be false even where they agree. This model missed our pass mark against published processes (70% of each outcome right, and temperatures within 50 K, better than guessing their median and 75% in order). So did an earlier version, whose cases guided its changes. It ran at its own doses, on flat faces, and is fitted to no case, but wasn't built blind to any. Growth counted, self-limited or not, at any temperature that the paper tried, unless one foreign solid stayed favoured. The figures are rev-vdW-DF2's. Its new cases are too few for a pass. Of 6 processes that grew the metal, it grew it in 3, but all of those are just old cases with one more dose. In 6 that grew an oxide or a nitride, it grew no metal, but nothing else either. For 7 precursors, its temperatures of decomposition were a mean 219 K from the published ones (42% of the absolute temperature; +162 K with its sign), or 120 K (23%; +40 K) if their carbon can become graphite, against 85 K for guessing their median. Many of the published ones are only upper bounds, and one is disputed. On the old cases, which are no test of the changes, it grew the metal in 19 of the 24 that did (RPBE in 4, and rev-vdW-DF2 in 2 if every adsorbate crowds every other), and wrongly in 3 of the 11 that didn't. It was off by 78 K (16%; +58 K) in 18 lowest reported temperatures of growth, against 47 K for guessing, and by 267 K (50%; +255 K) in 8 of decomposition, or 126 K (24%; +37 K) with graphite, against 86 K. Temperatures outside 50 to 650 °C count as those ends, and without graphite 9 of the 15 precursors didn't decompose below 650 °C. Most of the processes that grew the metal burn the ligands of Ru, Rh or Ir, and none confirms the model's growth from a chloride, or of a silicide or an aluminide. The model also missed our pass mark on published processes for Co, Cu, Ni, Pt, W and four nitrides, with no silicide or aluminide among them. They were listed beforehand, but the model was then changed after runs on closely related cycles, and a few weren't calculated. In rev-vdW-DF2 it grew the metal in 13 of 15 that did (7 if every adsorbate crowds every other, and 4 in RPBE), though two of those were only a Cu precursor's own decomposition. The count stayed at 13 until more of nitrogen's steps were added, which made it 14, but that came after these results had been seen, so the gain is no test. It grew the metal in just 2 of 12 more that had been set aside as poorer tests. It grew a conducting nitride in 2 of 10 that did, and only from 450 °C. Of 28 that gave an oxide, another nitride or nothing, it wrongly grew the conductor in 11 (4 with that crowding), and nothing in 14. With O₂ or O₃ as the only co-reactant, all 12 processes of Co, Cu, Ni and W really gave oxides, but it gave the metal in 7. It was off by a mean 122 K (23% of the absolute temperature; +89 K with its sign) in 11 lowest reported temperatures of growth, most of all on the nitrides, against 79 K for guessing their median. In 11 temperatures of decomposition, many only bounds and none on Cu or Ni, it was off by 264 K (51%; +264 K), or 135 K (26%; +84 K) with graphite, against 66 K. Those figures count as 650 °C the 2 that didn't grow below that, and the 7 that didn't decompose (1 with graphite)."], "members": [{"member": "RuAl(100)", "note": "No temperature can be given in RPBE. Any metal from the precursor by itself grows at this compound face's rates, though it would soon cover the face, so such growth may be false. The precursor's carbon has no sink in the model's main runs, so any that stays shuts the face, and limits the growth by assumption. A lack of deposition by the precursor alone, or a window's upper end, is therefore no sign that it's stable. In the other limit, if its carbon can also become graphite with no barrier, which may be too easy, the precursor alone first goes on depositing at 425 °C in rev-vdW-DF2. Only bare C atoms and chains become graphite, so any other fragments can jam the face, and delay that by over 100 K.", "rev-vdW-DF2": 698.0, "r²SCAN+rVV10": 773.0, "optB88-vdW": 698.0}, {"member": "RuAl(110)", "note": "The precursor's carbon has no sink in the model's main runs, so any that stays shuts the face, and limits the growth by assumption. A lack of deposition by the precursor alone, or a window's upper end, is therefore no sign that it's stable. In the other limit, if its carbon can also become graphite with no barrier, which may be too easy, the precursor alone first goes on depositing at 175 °C in rev-vdW-DF2. Only bare C atoms and chains become graphite, so any other fragments can jam the face, and delay that by over 100 K.", "rev-vdW-DF2": 448.0, "r²SCAN+rVV10": 473.0, "optB88-vdW": 448.0, "RPBE": 523.0}], "agreement": {"margin": 25.0, "all methods but RPBE": {"on_each_member's_sign": {"agree": 2, "disagree": 0}, "on_each_pair's_order": {"agree": 1, "disagree": 0}}, "all methods": {"on_each_member's_sign": {"agree": 2, "disagree": 0}, "on_each_pair's_order": {"agree": 1, "disagree": 0}}, "r²SCAN+rVV10 against rev-vdW-DF2": {"on_each_member's_sign": {"agree": 2, "disagree": 0}, "on_each_pair's_order": {"agree": 1, "disagree": 0}, "mean_difference": 50.0, "mean_absolute_difference_as_percent_of_the_mean_size": 8.7, "mean_absolute_difference_in_changes_between_members_as_percent_of_their_mean_size": 20.0}, "optB88-vdW against rev-vdW-DF2": {"on_each_member's_sign": {"agree": 2, "disagree": 0}, "on_each_pair's_order": {"agree": 1, "disagree": 0}, "mean_difference": 0.0, "mean_absolute_difference_as_percent_of_the_mean_size": 0.0, "mean_absolute_difference_in_changes_between_members_as_percent_of_their_mean_size": 0.0}}}, {"quantity": "the width of the film's window of self-limited growth up to 400 °C, in K (25 for each temperature in it)", "methods_and_checks": ["Our own mean-field simulations of thermal ALD on one face of the film, every 25 °C from 50 to 650 °C, with rate constants from plane-wave DFT: rev-vdW-DF2's structures and vibrations, and each functional's single points. Doses are 10 Pa of the precursor for 2 s and 100 Pa of each co-reactant for 10 s. optB88-vdW is close kin to rev-vdW-DF2, and RPBE has no dispersion, which can give a molecule a false barrier to landing. The model has only the film's own surface and buries free carbon only where a quantity says so, so it can miss the decomposition that ends a real window. It assumes that by-products never return, so that an uphill cycle can run, that a dose of Si or B limits itself, and that just one layer of a compound film can react in a cycle, and mixes freely. It also assumes that H and a co-reactant's own species don't crowd the precursor's, though in DFT's layers they do. Many windows rest on that, so a note gives rev-vdW-DF2's value with shared crowding where it differs. Each cycle has its own list of steps, whose choice can change a carbon-bearing precursor's growth hundreds of times, and decide whether there is any. A full layer can jam, since a step's products need their whole size in it, which can give a false lack of growth. Growth can be very sensitive to those sizes: making one residue 7% smaller cut one cycle's a hundredfold, and giving fragments that differ only in H their own sizes, in place of one, moved some onsets by over 200 K, in several functionals alike. Growth counts as the film's where it's near its composition, the precursor doesn't go on depositing with its residues, and no one foreign solid stays favoured, with over one atom a nm² of its foreign elements on the face, through all the doses (in unlimited growth, the precursor's) of the last cycle, or of most of the last ones where they swing. One usually is after some dose, so a real film may be impure. Growth doesn't count as self-limited where a longer dose of the precursor, or of a co-reactant with Al or Zn, was found to raise the deposit steeply, to several layers. All four functionals put every checked deposition from a halide, a carbonyl or RuO4 too far uphill, by about half of its enthalpy's mean size, so a lack of growth, or etching, may be false even where they agree. This model missed our pass mark against published processes (70% of each outcome right, and temperatures within 50 K, better than guessing their median and 75% in order). So did an earlier version, whose cases guided its changes. It ran at its own doses, on flat faces, and is fitted to no case, but wasn't built blind to any. Growth counted, self-limited or not, at any temperature that the paper tried, unless one foreign solid stayed favoured. The figures are rev-vdW-DF2's. Its new cases are too few for a pass. Of 6 processes that grew the metal, it grew it in 3, but all of those are just old cases with one more dose. In 6 that grew an oxide or a nitride, it grew no metal, but nothing else either. For 7 precursors, its temperatures of decomposition were a mean 219 K from the published ones (42% of the absolute temperature; +162 K with its sign), or 120 K (23%; +40 K) if their carbon can become graphite, against 85 K for guessing their median. Many of the published ones are only upper bounds, and one is disputed. On the old cases, which are no test of the changes, it grew the metal in 19 of the 24 that did (RPBE in 4, and rev-vdW-DF2 in 2 if every adsorbate crowds every other), and wrongly in 3 of the 11 that didn't. It was off by 78 K (16%; +58 K) in 18 lowest reported temperatures of growth, against 47 K for guessing, and by 267 K (50%; +255 K) in 8 of decomposition, or 126 K (24%; +37 K) with graphite, against 86 K. Temperatures outside 50 to 650 °C count as those ends, and without graphite 9 of the 15 precursors didn't decompose below 650 °C. Most of the processes that grew the metal burn the ligands of Ru, Rh or Ir, and none confirms the model's growth from a chloride, or of a silicide or an aluminide. The model also missed our pass mark on published processes for Co, Cu, Ni, Pt, W and four nitrides, with no silicide or aluminide among them. They were listed beforehand, but the model was then changed after runs on closely related cycles, and a few weren't calculated. In rev-vdW-DF2 it grew the metal in 13 of 15 that did (7 if every adsorbate crowds every other, and 4 in RPBE), though two of those were only a Cu precursor's own decomposition. The count stayed at 13 until more of nitrogen's steps were added, which made it 14, but that came after these results had been seen, so the gain is no test. It grew the metal in just 2 of 12 more that had been set aside as poorer tests. It grew a conducting nitride in 2 of 10 that did, and only from 450 °C. Of 28 that gave an oxide, another nitride or nothing, it wrongly grew the conductor in 11 (4 with that crowding), and nothing in 14. With O₂ or O₃ as the only co-reactant, all 12 processes of Co, Cu, Ni and W really gave oxides, but it gave the metal in 7. It was off by a mean 122 K (23% of the absolute temperature; +89 K with its sign) in 11 lowest reported temperatures of growth, most of all on the nitrides, against 79 K for guessing their median. In 11 temperatures of decomposition, many only bounds and none on Cu or Ni, it was off by 264 K (51%; +264 K), or 135 K (26%; +84 K) with graphite, against 66 K. Those figures count as 650 °C the 2 that didn't grow below that, and the 7 that didn't decompose (1 with graphite)."], "members": [{"member": "RuAl(100)", "note": "Any metal from the precursor by itself grows at this compound face's rates, though it would soon cover the face, so such growth may be false. The precursor's carbon has no sink in the model's main runs, so any that stays shuts the face, and limits the growth by assumption. A lack of deposition by the precursor alone, or a window's upper end, is therefore no sign that it's stable. In the other limit, if its carbon can also become graphite with no barrier, which may be too easy, the precursor alone first goes on depositing at 425 °C in rev-vdW-DF2. Only bare C atoms and chains become graphite, so any other fragments can jam the face, and delay that by over 100 K.", "rev-vdW-DF2": 0.0, "r²SCAN+rVV10": 0.0, "optB88-vdW": 0.0, "RPBE": 0.0}, {"member": "RuAl(110)", "note": "The precursor's carbon has no sink in the model's main runs, so any that stays shuts the face, and limits the growth by assumption. A lack of deposition by the precursor alone, or a window's upper end, is therefore no sign that it's stable. In the other limit, if its carbon can also become graphite with no barrier, which may be too easy, the precursor alone first goes on depositing at 175 °C in rev-vdW-DF2. Only bare C atoms and chains become graphite, so any other fragments can jam the face, and delay that by over 100 K.", "rev-vdW-DF2": 0.0, "r²SCAN+rVV10": 0.0, "optB88-vdW": 0.0, "RPBE": 0.0}], "agreement": {"margin": 25.0, "all methods but RPBE": {"on_each_member's_sign": {"agree": 0, "disagree": 0, "too_close_to_tell": 2}, "on_each_pair's_order": {"agree": 0, "disagree": 0, "too_close_to_tell": 1}}, "all methods": {"on_each_member's_sign": {"agree": 0, "disagree": 0, "too_close_to_tell": 2}, "on_each_pair's_order": {"agree": 0, "disagree": 0, "too_close_to_tell": 1}}, "r²SCAN+rVV10 against rev-vdW-DF2": {"on_each_member's_sign": {"agree": 0, "disagree": 0, "too_close_to_tell": 2}, "on_each_pair's_order": {"agree": 0, "disagree": 0, "too_close_to_tell": 1}, "mean_difference": 0.0, "mean_absolute_difference_as_percent_of_the_mean_size": null, "mean_absolute_difference_in_changes_between_members_as_percent_of_their_mean_size": null}, "optB88-vdW against rev-vdW-DF2": {"on_each_member's_sign": {"agree": 0, "disagree": 0, "too_close_to_tell": 2}, "on_each_pair's_order": {"agree": 0, "disagree": 0, "too_close_to_tell": 1}, "mean_difference": 0.0, "mean_absolute_difference_as_percent_of_the_mean_size": null, "mean_absolute_difference_in_changes_between_members_as_percent_of_their_mean_size": null}, "RPBE against rev-vdW-DF2": {"on_each_member's_sign": {"agree": 0, "disagree": 0, "too_close_to_tell": 2}, "on_each_pair's_order": {"agree": 0, "disagree": 0, "too_close_to_tell": 1}, "mean_difference": 0.0, "mean_absolute_difference_as_percent_of_the_mean_size": null, "mean_absolute_difference_in_changes_between_members_as_percent_of_their_mean_size": null}}}]}